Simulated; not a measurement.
{"series": "Ordered monolayers: R = benzyl; bare Au(111); 3.92 molecules per nm²", "what_changes": "the head", "about": "These values are gathered from the members' own records, and the series may have further members that aren't given here. A pair of members is compared in the methods that have both. The methods disagree on it if two put it in opposite orders, each by more than any stated margin, and it's otherwise too close to tell if one is within that margin. Signs are counted likewise. A percentage is null where the mean size is within the margin. Agreement between methods doesn't show that they're right.", "quantities": [{"quantity": "the energy of the equation, per molecule, in eV", "methods_and_checks": ["Plane-wave PAW DFT in VASP 6.6.1, at 0 K with no vibrations. rev-vdW-DF2 relaxed the structures, and r²SCAN+rVV10, optB88-vdW and BEEF-vdW are single points on those. These calculations missed our marks against measured monolayers, as their changes of work function are off by 69 to 87%, mostly too negative, and their energies are unchecked. A second, harder search of 55 random layers found a packing over 0.1 eV lower for 3 of them, by up to 0.3 eV (16%). It moved their changes of work function, which depend strongly on the packing, by about 0.14 eV (12%) on average, and by up to 1.6 eV."], "members": [{"member": "R–COOH → RCOO* + ½ H₂", "rev-vdW-DF2": -0.19, "r²SCAN+rVV10": -0.34, "optB88-vdW": -0.42, "BEEF-vdW": 0.37}, {"member": "R–PO(OH)₂ → RPO₃H* + ½ H₂", "rev-vdW-DF2": -0.74, "r²SCAN+rVV10": -0.91, "optB88-vdW": -0.99, "BEEF-vdW": -0.15}, {"member": "R–SH → RS* + ½ H₂", "rev-vdW-DF2": -0.94, "r²SCAN+rVV10": -1.04, "optB88-vdW": -1.04, "BEEF-vdW": -0.35}], "agreement": {"margin": 0.1, "all methods": {"on_each_member's_sign": {"agree": 2, "disagree": 1}, "on_each_pair's_order": {"agree": 2, "disagree": 0, "too_close_to_tell": 1}}, "r²SCAN+rVV10 against rev-vdW-DF2": {"on_each_member's_sign": {"agree": 3, "disagree": 0}, "on_each_pair's_order": {"agree": 3, "disagree": 0}, "mean_difference": -0.14, "mean_absolute_difference_as_percent_of_the_mean_size": 22.5, "mean_absolute_difference_in_changes_between_members_as_percent_of_their_mean_size": 9.3}, "optB88-vdW against rev-vdW-DF2": {"on_each_member's_sign": {"agree": 3, "disagree": 0}, "on_each_pair's_order": {"agree": 2, "disagree": 0, "too_close_to_tell": 1}, "mean_difference": -0.193, "mean_absolute_difference_as_percent_of_the_mean_size": 31.0, "mean_absolute_difference_in_changes_between_members_as_percent_of_their_mean_size": 20.0}, "BEEF-vdW against rev-vdW-DF2": {"on_each_member's_sign": {"agree": 2, "disagree": 1}, "on_each_pair's_order": {"agree": 3, "disagree": 0}, "mean_difference": 0.58, "mean_absolute_difference_as_percent_of_the_mean_size": 93.0, "mean_absolute_difference_in_changes_between_members_as_percent_of_their_mean_size": 4.0}}}, {"quantity": "the change of work function, in eV", "methods_and_checks": ["Plane-wave PAW DFT in VASP 6.6.1, at 0 K with no vibrations. rev-vdW-DF2 relaxed the structures, and r²SCAN+rVV10, optB88-vdW and BEEF-vdW are single points on those. These calculations missed our marks against measured monolayers, as their changes of work function are off by 69 to 87%, mostly too negative, and their energies are unchecked. A second, harder search of 55 random layers found a packing over 0.1 eV lower for 3 of them, by up to 0.3 eV (16%). It moved their changes of work function, which depend strongly on the packing, by about 0.14 eV (12%) on average, and by up to 1.6 eV."], "members": [{"member": "R–COOH → RCOO* + ½ H₂", "rev-vdW-DF2": -0.64, "r²SCAN+rVV10": -0.51, "optB88-vdW": -0.6, "BEEF-vdW": -0.4}, {"member": "R–PO(OH)₂ → RPO₃H* + ½ H₂", "rev-vdW-DF2": -0.68, "r²SCAN+rVV10": -0.53, "optB88-vdW": -0.63, "BEEF-vdW": -0.44}, {"member": "R–SH → RS* + ½ H₂", "rev-vdW-DF2": -1.27, "r²SCAN+rVV10": -1.17, "optB88-vdW": -1.23, "BEEF-vdW": -1.06}], "agreement": {"margin": 0.3, "all methods": {"on_each_member's_sign": {"agree": 3, "disagree": 0}, "on_each_pair's_order": {"agree": 2, "disagree": 0, "too_close_to_tell": 1}}, "r²SCAN+rVV10 against rev-vdW-DF2": {"on_each_member's_sign": {"agree": 3, "disagree": 0}, "on_each_pair's_order": {"agree": 2, "disagree": 0, "too_close_to_tell": 1}, "mean_difference": 0.127, "mean_absolute_difference_as_percent_of_the_mean_size": 14.7, "mean_absolute_difference_in_changes_between_members_as_percent_of_their_mean_size": 7.9}, "optB88-vdW against rev-vdW-DF2": {"on_each_member's_sign": {"agree": 3, "disagree": 0}, "on_each_pair's_order": {"agree": 2, "disagree": 0, "too_close_to_tell": 1}, "mean_difference": 0.0433, "mean_absolute_difference_as_percent_of_the_mean_size": 5.0, "mean_absolute_difference_in_changes_between_members_as_percent_of_their_mean_size": 1.6}, "BEEF-vdW against rev-vdW-DF2": {"on_each_member's_sign": {"agree": 3, "disagree": 0}, "on_each_pair's_order": {"agree": 2, "disagree": 0, "too_close_to_tell": 1}, "mean_difference": 0.23, "mean_absolute_difference_as_percent_of_the_mean_size": 26.6, "mean_absolute_difference_in_changes_between_members_as_percent_of_their_mean_size": 4.8}}}]}